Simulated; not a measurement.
{"series": "On bare CoO(100), a reagent converts the oxide: one Co atom leaves with CH₃ ligands, and the rest of the reagent stays", "what_changes": "the reagent", "about": "These values are gathered from the members' own records, and the series may have further members that aren't given here. A pair of members is compared in the methods that have both. The methods disagree on it if two put it in opposite orders, each by more than any stated margin, and it's otherwise too close to tell if one is within that margin. Signs are counted likewise. A percentage is null where the mean size is within the margin. Agreement between methods doesn't show that they're right.", "quantities": [{"quantity": "the energy of the conversion, in eV", "methods_and_checks": ["A model of a step in thermal atomic layer etching. Materials and reagents are varied systematically, so this pair needn't be a known or workable etch. Each value is the energy of its equation's right side less the left, so a large positive one is a very unfavourable step. What isn't in square brackets is a gas. Each gas is the one written molecule, though some would condense or form dimers, as those of Al and Ga do strongly. A conversion counts from the free reagent and the bare surface, so it includes the binding of all that stays. The merely adsorbed reagent may lie far lower, so a negative value doesn't show that the oxide is etched. Plane-wave PAW DFT, with no zero-point terms. Learned potentials proposed the structures, r²SCAN+rVV10 converged them, and any other method is a single point on those. RPBE has no dispersion term, so can put a state that dispersion binds, as it does a large adsorbed molecule, far too high. This sort of step hasn't been checked against measurements on surfaces. With two or more ligands on the atom, one search alone can miss a far lower form. "], "members": [{"member": "Al(CH₃)₃", "note": "[surface] + Al(CH₃)₃ → [converted surface, 1 CH₃] + Co(CH₃)₂. HSE06-D3(BJ) and rev-vdW-DF2 are less sure here.", "r²SCAN+rVV10": -0.09, "HSE06-D3(BJ)": -0.11, "rev-vdW-DF2": -0.24, "RPBE": -0.12}, {"member": "Ga(CH₃)₃", "note": "[surface] + Ga(CH₃)₃ → [converted surface, 1 CH₃] + Co(CH₃)₂. HSE06-D3(BJ) and rev-vdW-DF2 are less sure here.", "r²SCAN+rVV10": 1.47, "HSE06-D3(BJ)": 1.59, "rev-vdW-DF2": 1.32, "RPBE": 1.41}], "agreement": {"margin": 0.03, "all methods but RPBE": {"on_each_member's_sign": {"agree": 2, "disagree": 0}, "on_each_pair's_order": {"agree": 1, "disagree": 0}}, "all methods": {"on_each_member's_sign": {"agree": 2, "disagree": 0}, "on_each_pair's_order": {"agree": 1, "disagree": 0}}, "HSE06-D3(BJ) against r²SCAN+rVV10": {"on_each_member's_sign": {"agree": 2, "disagree": 0}, "on_each_pair's_order": {"agree": 1, "disagree": 0}, "mean_difference": 0.05, "mean_absolute_difference_as_percent_of_the_mean_size": 9.0, "mean_absolute_difference_in_changes_between_members_as_percent_of_their_mean_size": 9.0}, "rev-vdW-DF2 against r²SCAN+rVV10": {"on_each_member's_sign": {"agree": 2, "disagree": 0}, "on_each_pair's_order": {"agree": 1, "disagree": 0}, "mean_difference": -0.15, "mean_absolute_difference_as_percent_of_the_mean_size": 19.2, "mean_absolute_difference_in_changes_between_members_as_percent_of_their_mean_size": 0.0}, "RPBE against r²SCAN+rVV10": {"on_each_member's_sign": {"agree": 2, "disagree": 0}, "on_each_pair's_order": {"agree": 1, "disagree": 0}, "mean_difference": -0.045, "mean_absolute_difference_as_percent_of_the_mean_size": 5.8, "mean_absolute_difference_in_changes_between_members_as_percent_of_their_mean_size": 1.9}}}]}